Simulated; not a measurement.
{"formula": "Rb2TaPo3O12", "space_group": "R-3m", "property": "orbital make-up of the electronic states", "method": {"name": "r²SCAN, with Löwdin's projections of the states", "program": "our DFT code", "known_error": "In our tests on 61 crystals, our DFT code and VASP agreed within 0.05 eV on a centre and 1 point on a share nine times in ten, but another choice of orbitals often changes a share by 10 to 60% of itself, and typically moves a centre by 0.1 eV, or by 0.3 for an early metal's d and 0.7 for a metal's p."}, "notes": ["Our DFT code projects the states on free atoms' orbitals, made orthogonal by Löwdin's method, and our own script averages over energy, so counts and shares are approximate.", "A shell's centre is the mean energy of the middle 80% of its filled states, over all its element's atoms, and its marks are the means around their 10% and 90% points. Its count includes its share of the bonds, so a formally empty shell has one too.", "What a shell has below the lowest energy that is counted, as in the 2s bands of N, O and F, is left out, so its count can be short.", "Energies are from the Fermi level, and states are counted down to −12 eV, or −17 for Rb 4p. A shell may have gaps between its marks, so its centre is a mean and needn't be a level. Weight in a distant band can pull a mark far out, and the centre too.", "Densities of states are of both spins, and are converged to about 5%, except beside narrow peaks and in dips. Those at the Fermi level are averaged over about 0.1 eV, so beside a steep edge they take in its tail.", "The empty d shell of Rb isn't projected on, though those of Ca, Sr and Ba are. So the other atoms' figures take in part of that weight, and can read up to about a fifth higher than they would beside one of those three.", "The rest of the states lies in shells that aren't named, such as most elements' outer s, or in no orbital, as between the atoms. Most metals' empty p shells aren't projected on, so their neighbours' counts and shares take in part of that weight.", "These states are calculated without spin–orbit coupling, which would split Po 6p, Rb 4p and Ta 5d.", "The remaining notes are on the crystal's structure and ground state.", "Nearly all the compounds of Po from which the hull is built are copies of like elements' compounds, so a missing competing phase is likelier than usual."], "values": {"filled_shells": {"Rb 4p": {"electrons_per_atom": 6.0, "centre_eV": -9.94, "lower_mark_eV": -10.0, "upper_mark_eV": -9.9}, "Ta 5d": {"electrons_per_atom": 2.3, "centre_eV": -4.46, "lower_mark_eV": -6.6, "upper_mark_eV": -2.8}, "Po 6p": {"electrons_per_atom": 1.3, "centre_eV": -5.87, "lower_mark_eV": -7.1, "upper_mark_eV": -3.6}, "O 2p": {"electrons_per_atom": 4.9, "centre_eV": -3.08, "lower_mark_eV": -6.0, "upper_mark_eV": -1.7}}, "states_at_the_fermi_level_per_eV_per_atom": 0.18, "mean_states_per_eV_per_atom_in_ranges_from_the_fermi_level": {"−1.5 to 0 eV": 0.13, "−0.3 to 0 eV": 0.12, "0 to 0.3 eV": 0.18, "0 to 1.5 eV": 0.17}, "shares_at_the_fermi_level_percent": {"O 2p": 66, "Ta 5d": 4, "Po 6p": 2, "the rest": 28}, "states_at_the_fermi_level_per_eV_per_atom_of_its_element": {"Ta 5d": 0.13, "Po 6p": 0.021, "O 2p": 0.18}}, "structure": {"cell": {"a": 7.621, "c": 18.358}, "sites": [["Rb", "6c", 0, 0, 0.3673], ["Ta", "3a", 0, 0, 0], ["Po", "9d", 0.5, 0, 0.5], ["O", "18h", 0.1246, 0.8754, 0.9406], ["O", "18h", 0.1317, 0.8683, 0.195]], "relaxed_in": "r²SCAN", "starting_structure": "a guess, made by putting other elements into another crystal's structure, with its cell estimated from like compounds, by learned potentials and a fit to DFT's volumes"}, "ground_state": {"method": "r²SCAN", "program": "our DFT code", "energy_above_hull_meV_per_atom": 65, "magnetic_order": "none"}, "notes_on_the_results": {"notes": ["Within 1.5 eV of the Fermi level the density of states, per eV and atom and averaged over about 0.1 eV, is highest (0.64) at −1.45 eV. Unaveraged, it is under 0.002, as in a gap or a very light band, from about −1.28 to −0.88 eV.", "The remaining notes are on the crystal's structure and ground state.", "The ground state's Fermi level lies about 0.9 eV above a gap of about 0.4 eV, with 1 electron between them for every 18 atoms."]}, "run_times": {"this_property": ["Our DFT code, r²SCAN single point with density of states (18 atoms, 6×6×6 k-mesh, 11×11×11 k-mesh for the density of states): 52 s on 16 vCPUs (Intel Xeon)."]}}